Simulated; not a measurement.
{"formula": "Ga2GeS4", "space_group": "Cccm", "property": "elastic stiffness", "method": {"name": "r²SCAN, from the stresses under small strains with the atoms relaxed, at 0 K", "program": "dft", "known_error": "In our tests of r²SCAN on semiconductors and insulators without moments, the bulk modulus was typically 6% from the measured one (167 crystals), and the shear modulus 4%, mostly too high (57)."}, "notes": ["The remaining notes are on the crystal's structure and ground state.", "The gap in r²SCAN is typically 20 to 30% too narrow, by our tests."], "caution": "Some of these results are doubtful; see the notes after them.", "values": {"bulk_modulus_GPa": null, "shear_modulus_GPa": null, "young_modulus_GPa": null, "poisson_ratio": null, "elastically_stable": null, "elastic_constants_GPa": null, "density_g_per_cm3": 3.83}, "structure": {"cell": {"a": 6.009, "b": 9.912, "c": 9.918}, "sites": [["Ge", "4a", 0, 0, 0.25], ["Ga", "8l", 0.002, 0.2682, 0], ["S", "8k", 0.25, 0.25, 0.1741], ["S", "8l", 0.2237, 0.9224, 0]], "relaxed_in": "r²SCAN", "starting_structure": "a guess, made by putting other elements into a known structure and scaling its cell"}, "ground_state": {"method": "r²SCAN", "program": "dft", "energy_above_hull_meV_per_atom": 135, "magnetic_order": "none"}, "notes_on_the_results": {"notes": ["A strain of about 1% moves atoms by up to 0.63 Å, and that cell ends about 46 meV per atom below the relaxed crystal. So the crystal is unstable, or only a small barrier keeps it from a lower structure, and there are no reliable elastic constants. Atoms of the site Ge move furthest, one of them roughly along b, under the strain ε₂ = +1%, ε₅ = −1.5% (x along a and y in the plane of a and b).", "A linear fit to the stresses all the same gives, in GPa, C₁₁ = 132, C₁₂ = 20.1, C₁₃ = 22.3, C₂₂ = 59.0, C₂₃ = 17.0, C₃₃ = 83.2, C₄₄ = −1.8, C₅₅ = 1.5, C₆₆ = 30.2 (atoms relaxed under strains of about 1%, x along a and y in the plane of a and b). By those the crystal would be mechanically unstable, but such a fit can't show that it is. These numbers may be far off, and don't count as results.", "That fit includes the lower structure's stress, so its numbers aren't this crystal's.", "The remaining notes are on the crystal's structure and ground state.", "The crystal's relaxation moved far from the starting structure."]}, "run_times": {"this_property": ["r²SCAN relaxation in a fixed cell for the elastic constants, 6 runs (14 atoms, 75 k-points): from 10 s (5 steps) to 23 s (9 steps) on 16 vCPUs (AMD EPYC), summing to 1.8 min."]}}